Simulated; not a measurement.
{"formula": "MoNi9Si2", "space_group": "P4/mmm", "property": "Bader charges", "method": {"name": "r²SCAN, with Bader's analysis of the density", "program": "our DFT code", "known_error": "In our tests on over 100 crystals, our DFT code's and VASP's mean charges of an element differed by 0.01 e in the median, and by about 0.3 e at most, in perchlorates, where our DFT code's match a calculation with all the electrons."}, "notes": ["Sites are numbered by element in the order of the structure's list, and are given only where an element's atoms differ by 0.05 e or more.", "A Bader charge is not an oxidation state: in a salt it's usually smaller, and in an alloy it also counts how the atoms share the space.", "Our own script averages the atoms' charges, and gives any maximum of the density on a bond between two like atoms of a non-metal or metalloid to those atoms.", "Electrons between the atoms, as in an electride, count as an atom's unless the density has a maximum there."], "structure": {"cell": {"a": 3.515, "c": 10.511}, "sites": [["Mo", "1a", 0, 0, 0], ["Ni", "1c", 0.5, 0.5, 0], ["Ni", "2e", 0, 0.5, 0.5], ["Ni", "2h", 0.5, 0.5, 0.3362], ["Ni", "4i", 0, 0.5, 0.1731], ["Si", "2g", 0, 0, 0.3408]], "relaxed_in": "r²SCAN", "starting_structure": "a guess, made by putting other elements into a structure that a learned potential had relaxed, and scaling its cell"}, "values": {"mean_charges_e": {"Mo": 0.77, "Ni": -0.17, "Si": 0.38}, "charges_of_unlike_sites_e": {"Ni1": -0.25, "Ni2": -0.16, "Ni3": -0.12, "Ni4": -0.18}, "mean_basin_volumes_Å3": {"Mo": 12.6, "Ni": 10.6, "Si": 11.1}}, "ground_state": {"method": "r²SCAN", "program": "our DFT code", "energy_above_hull_meV_per_atom": 50, "magnetic_order": "none"}, "run_times": {"this_property": ["Our DFT code, r²SCAN single point with Bader charges (12 atoms, 726 k-points): 73 s on 4 vCPUs (Intel Xeon)."]}}